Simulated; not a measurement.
{"series": "The 180° wall on (100), with the tetragonal pattern kept and the polar layers in register, moving so that each oxygen stays within its own tetrahedron of cations, with Y in place of a cation paired with a vacancy of O, with a charge of +1, at (0, 0, 0) and (0.25, −0.25, 0.25) of the non-polar parent's cell, in a supercell of 192 sites", "what_changes": "the crystal", "about": "These values are gathered from the members' own records, and the series may have further members that aren't given here. A pair of members is compared in the methods that have both. The methods disagree on it if two put it in opposite orders, each by more than any stated margin, and it's otherwise too close to tell if one is within that margin. Signs are counted likewise. A percentage is null where the mean size is within the margin. Agreement between methods doesn't show that they're right.", "quantities": [{"quantity": "the defect's binding energy to the wall, in eV", "methods_and_checks": ["Plane-wave PAW DFT at 0 K in the DFT code. The structures are r²SCAN+rVV10's, and the other methods are single points on those, scaled to their own lattices. No measured binding energy was found. In cells of 1.5 to 2.25 times the area, those of 54 cases in wurtzites changed on average by 7% of their mean size (one more took another form), three in PbTiO₃ by 27% and nine in HfO₂ by 23%."], "members": [{"member": "HfO₂", "note": "In 1 of the 6 relaxed structures, which are marked below, a host atom lies over 1 Å from its place in the clean cell, so the defect has changed its form there. Any value that rests on them includes that change, which in so narrow a cell can take in a whole layer of oxygen. Such a layer can be half reversed, so the wall's stated distances are then only nominal, a lower form at one place may have been refused as another's, and one step's barrier isn't like for like with other defects'. From 4 of its places all or part of the flat wall leant or moved, as it relaxed or in the search for lower forms. A free wall's step shifts one domain by 0.7 Å against the other. The fixed cell hinders that, which favours places midway through a step. The clean barrier in this cell is 12% below that of the same wall in its narrowest cell, for equal areas. At its lowest place the wall is partway through a step. Holding it there costs more for a larger area, so the binding depends on the defects' spacing.", "r²SCAN+rVV10": 0.565, "r²SCAN": 0.49, "PBEsol": 0.437, "LDA": 0.478, "HSE06": 0.414}, {"member": "Hf₀.₅Zr₀.₅O₂ (ordered, in planes that alternate along c)", "note": "In 1 of the 6 relaxed structures, which are marked below, a host atom lies over 1 Å from its place in the clean cell, so the defect has changed its form there. Any value that rests on them includes that change, which in so narrow a cell can take in a whole layer of oxygen. Such a layer can be half reversed, so the wall's stated distances are then only nominal, a lower form at one place may have been refused as another's, and one step's barrier isn't like for like with other defects'. From 4 of its places all or part of the flat wall leant or moved, as it relaxed or in the search for lower forms. A free wall's step shifts one domain by 0.6 Å against the other. The fixed cell hinders that, which favours places midway through a step. The clean barrier in this cell is 11% below that of the same wall in its narrowest cell, for equal areas. At its lowest place the wall is partway through a step. Holding it there costs more for a larger area, so the binding depends on the defects' spacing.", "r²SCAN+rVV10": 0.702, "r²SCAN": 0.621, "PBEsol": 0.543, "LDA": 0.583, "HSE06": 0.52}, {"member": "ZrO₂", "note": "In 1 of the 6 relaxed structures, which are marked below, a host atom lies over 1 Å from its place in the clean cell, so the defect has changed its form there. Any value that rests on them includes that change, which in so narrow a cell can take in a whole layer of oxygen. Such a layer can be half reversed, so the wall's stated distances are then only nominal, a lower form at one place may have been refused as another's, and one step's barrier isn't like for like with other defects'. At 5 of its places the flat wall was no minimum, and all or part of it moved with no barrier. A free wall's step shifts one domain by 0.6 Å against the other. The fixed cell hinders that, which favours places midway through a step. The clean barrier in this cell is 16% below that of the same wall in its narrowest cell, for equal areas. At its lowest place the wall is partway through a step. Holding it there costs more for a larger area, so the binding depends on the defects' spacing.", "r²SCAN+rVV10": 0.547, "r²SCAN": 0.477, "PBEsol": 0.426, "LDA": 0.458, "HSE06": 0.404}], "agreement": {"margin": 0.02, "all methods": {"on_each_member's_sign": {"agree": 3, "disagree": 0}, "on_each_pair's_order": {"agree": 2, "disagree": 0, "too_close_to_tell": 1}}, "r²SCAN against r²SCAN+rVV10": {"on_each_member's_sign": {"agree": 3, "disagree": 0}, "on_each_pair's_order": {"agree": 2, "disagree": 0, "too_close_to_tell": 1}, "mean_difference": -0.0753, "mean_absolute_difference_as_percent_of_the_mean_size": 12.5, "mean_absolute_difference_in_changes_between_members_as_percent_of_their_mean_size": 7.1}, "PBEsol against r²SCAN+rVV10": {"on_each_member's_sign": {"agree": 3, "disagree": 0}, "on_each_pair's_order": {"agree": 2, "disagree": 0, "too_close_to_tell": 1}, "mean_difference": -0.136, "mean_absolute_difference_as_percent_of_the_mean_size": 22.5, "mean_absolute_difference_in_changes_between_members_as_percent_of_their_mean_size": 24.5}, "LDA against r²SCAN+rVV10": {"on_each_member's_sign": {"agree": 3, "disagree": 0}, "on_each_pair's_order": {"agree": 2, "disagree": 0, "too_close_to_tell": 1}, "mean_difference": -0.0983, "mean_absolute_difference_as_percent_of_the_mean_size": 16.3, "mean_absolute_difference_in_changes_between_members_as_percent_of_their_mean_size": 20.6}, "HSE06 against r²SCAN+rVV10": {"on_each_member's_sign": {"agree": 3, "disagree": 0}, "on_each_pair's_order": {"agree": 2, "disagree": 0, "too_close_to_tell": 1}, "mean_difference": -0.159, "mean_absolute_difference_as_percent_of_the_mean_size": 26.2, "mean_absolute_difference_in_changes_between_members_as_percent_of_their_mean_size": 25.2}}}, {"quantity": "the highest climb to pass the defect, in the harder direction, less the clean wall's barrier, in eV", "methods_and_checks": ["Plane-wave PAW DFT at 0 K in the DFT code. The structures are r²SCAN+rVV10's, and the other methods are single points on those, scaled to their own lattices. These barriers are for a periodic cell, and none has been checked against a measurement. In AlN eight defects' effects on one changed by 100% of their mean size, on average, in a cell of twice the area."], "members": [{"member": "HfO₂", "note": "In 1 of the 6 relaxed structures, which are marked below, a host atom lies over 1 Å from its place in the clean cell, so the defect has changed its form there. Any value that rests on them includes that change, which in so narrow a cell can take in a whole layer of oxygen. Such a layer can be half reversed, so the wall's stated distances are then only nominal, a lower form at one place may have been refused as another's, and one step's barrier isn't like for like with other defects'. From 4 of its places all or part of the flat wall leant or moved, as it relaxed or in the search for lower forms. A free wall's step shifts one domain by 0.7 Å against the other. The fixed cell hinders that, which favours places midway through a step. The clean barrier in this cell is 12% below that of the same wall in its narrowest cell, for equal areas. At its lowest place the wall is partway through a step. Holding it there costs more for a larger area, so the binding depends on the defects' spacing. Switching carries one part of the defect along, and a wall that leaves it behind wasn't calculated.", "r²SCAN+rVV10": 0.711, "r²SCAN": 0.607, "PBEsol": 0.571, "LDA": 0.648, "HSE06": 0.538}, {"member": "Hf₀.₅Zr₀.₅O₂ (ordered, in planes that alternate along c)", "note": "In 1 of the 6 relaxed structures, which are marked below, a host atom lies over 1 Å from its place in the clean cell, so the defect has changed its form there. Any value that rests on them includes that change, which in so narrow a cell can take in a whole layer of oxygen. Such a layer can be half reversed, so the wall's stated distances are then only nominal, a lower form at one place may have been refused as another's, and one step's barrier isn't like for like with other defects'. From 4 of its places all or part of the flat wall leant or moved, as it relaxed or in the search for lower forms. A free wall's step shifts one domain by 0.6 Å against the other. The fixed cell hinders that, which favours places midway through a step. The clean barrier in this cell is 11% below that of the same wall in its narrowest cell, for equal areas. At its lowest place the wall is partway through a step. Holding it there costs more for a larger area, so the binding depends on the defects' spacing. Switching carries one part of the defect along, and a wall that leaves it behind wasn't calculated.", "r²SCAN+rVV10": 0.838, "r²SCAN": 0.734, "PBEsol": 0.674, "LDA": 0.754, "HSE06": 0.645}, {"member": "ZrO₂", "note": "In 1 of the 6 relaxed structures, which are marked below, a host atom lies over 1 Å from its place in the clean cell, so the defect has changed its form there. Any value that rests on them includes that change, which in so narrow a cell can take in a whole layer of oxygen. Such a layer can be half reversed, so the wall's stated distances are then only nominal, a lower form at one place may have been refused as another's, and one step's barrier isn't like for like with other defects'. At 5 of its places the flat wall was no minimum, and all or part of it moved with no barrier. A free wall's step shifts one domain by 0.6 Å against the other. The fixed cell hinders that, which favours places midway through a step. The clean barrier in this cell is 16% below that of the same wall in its narrowest cell, for equal areas. At its lowest place the wall is partway through a step. Holding it there costs more for a larger area, so the binding depends on the defects' spacing. Switching carries one part of the defect along, and a wall that leaves it behind wasn't calculated.", "r²SCAN+rVV10": 0.643, "r²SCAN": 0.546, "PBEsol": 0.518, "LDA": 0.593, "HSE06": 0.476}], "agreement": {"margin": 0.02, "all methods": {"on_each_member's_sign": {"agree": 3, "disagree": 0}, "on_each_pair's_order": {"agree": 3, "disagree": 0}}, "r²SCAN against r²SCAN+rVV10": {"on_each_member's_sign": {"agree": 3, "disagree": 0}, "on_each_pair's_order": {"agree": 3, "disagree": 0}, "mean_difference": -0.102, "mean_absolute_difference_as_percent_of_the_mean_size": 13.9, "mean_absolute_difference_in_changes_between_members_as_percent_of_their_mean_size": 3.6}, "PBEsol against r²SCAN+rVV10": {"on_each_member's_sign": {"agree": 3, "disagree": 0}, "on_each_pair's_order": {"agree": 3, "disagree": 0}, "mean_difference": -0.143, "mean_absolute_difference_as_percent_of_the_mean_size": 19.6, "mean_absolute_difference_in_changes_between_members_as_percent_of_their_mean_size": 20.0}, "LDA against r²SCAN+rVV10": {"on_each_member's_sign": {"agree": 3, "disagree": 0}, "on_each_pair's_order": {"agree": 3, "disagree": 0}, "mean_difference": -0.0657, "mean_absolute_difference_as_percent_of_the_mean_size": 9.0, "mean_absolute_difference_in_changes_between_members_as_percent_of_their_mean_size": 17.4}, "HSE06 against r²SCAN+rVV10": {"on_each_member's_sign": {"agree": 3, "disagree": 0}, "on_each_pair's_order": {"agree": 3, "disagree": 0}, "mean_difference": -0.178, "mean_absolute_difference_as_percent_of_the_mean_size": 24.3, "mean_absolute_difference_in_changes_between_members_as_percent_of_their_mean_size": 13.3}}}]}